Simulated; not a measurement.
{"formula": "Fr2CaZn3F12", "space_group": "R-3m", "property": "magnetic ground state among collinear orders", "method": {"name": "r²SCAN", "program": "dft", "known_error": "On oxides and halides that come out as metals without a U in our tests, it told rightly whether a magnet has a net moment or is an antiferromagnet in 25 of 44, and gave moments to 32 of 38 that have no magnetic order."}, "notes": ["The moments are spins alone, and a site's is that within a sphere whose radius is about 0.4 of its atom's shortest bond.", "A label such as F1 counts that element's sites, in the structure's order.", "The values with spin–orbit coupling rest on a further run, with no atom moved and the spins started along c. All the others leave it out.", "Nearly all the compounds of Fr from which the hull is built are copies of like elements' compounds, so a missing competing phase is likelier than usual.", "Without a U, r²SCAN can turn an insulating oxide or halide with moments into a metal.", "r²SCAN can give a metal moments that are too large, or that the real one lacks, and can choose the wrong order."], "caution": "Some of these results are doubtful; see the notes after them.", "values": {"magnetic_order": "ferromagnetic", "kind_of_order_is_decided_in_this_method": false, "net_moment_μB_per_formula_unit": 2.0, "magnetisation_T": 0.079, "site_moments_μB": {"Zn": 0.23, "F1": 0.12, "F2": 0.1}, "spin_polarisation_at_fermi_level_percent": -100, "whole_band_gap_of_the_insulating_spin_eV": 6.35, "with_spin_orbit": {"sizes_of_spin_moments_μB": {"Zn": 0.23}, "net_spin_moment_μB_per_formula_unit": 1.99}, "without_it_on_the_same_k_points": {"sizes_of_spin_moments_μB": {"Zn": 0.23}, "net_spin_moment_μB_per_formula_unit": 2.0}, "list_of_orders": [{"order": "parallel spins", "energy_meV_per_magnetic_atom": 0}, {"order": "spins opposed in none of the Zn–Zn pairs at 3.74 Å and all at 6.46 Å", "energy_meV_per_magnetic_atom": 1.9}, {"order": "spins opposed in 1/3 of the Zn–Zn pairs at 3.74 Å and 1/6 at 6.46 Å", "energy_meV_per_magnetic_atom": 32}, {"order": "spins opposed in 1/3 of the Zn–Zn pairs at 3.74 Å and 1/3 at 6.46 Å", "energy_meV_per_magnetic_atom": 33}]}, "structure": {"cell": {"a": 7.481, "c": 18.254}, "sites": [["Fr", "6c", 0, 0, 0.3846], ["Ca", "3a", 0, 0, 0], ["Zn", "9d", 0.5, 0, 0.5], ["F", "18h", 0.1273, 0.8727, 0.1746], ["F", "18h", 0.1499, 0.8501, 0.9376]], "relaxed_in": "r²SCAN", "starting_structure": "a guess, made by putting other elements into another crystal's structure, with its cell estimated from like compounds, by learned potentials and a fit to DFT's volumes"}, "ground_state": {"method": "r²SCAN", "program": "dft", "energy_above_hull_meV_per_atom": 0}, "notes_on_the_results": {"notes": ["By their coarse meshes of k-points, the list's energies can be several meV off.", "The polarisation is averaged over about 0.1 eV, and is negative since it favours the minority spin.", "The magnetic order is undecided, since the lowest states are too close to rank with confidence. One of them has opposed spins and no net moment, and the values are for another. The pairs that F bridges at over 140° are Zn–F–Zn at 3.74 Å (145°).", "This is the lowest state found from eight collinear starts. The list's distances and energies, per Zn, are from rougher runs with fewer k-points, on the structure relaxed from parallel spins. With the full k-points, and relaxed only where that promised a gain, the best other state lies 2.6 meV per Zn higher. The list leaves out further states, from +46 up.", "The ground state's Fermi level lies about 0.5 eV below a gap of about 5.7 eV, with 2 holes between them for every 18 atoms. It is a half-metal, with its gap in the majority spin."]}}